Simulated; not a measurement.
{"material": "Pm-3m PrMg(110) on F-43m GaAs(110)", "family": "metals on semiconductors and insulators", "design": {"substrate": "GaAs", "film": "PrMg", "fit": 1}, "method": "One abrupt interface between two stoichiometric slabs in vacuum, at 0 K, with the film strained to the substrate. Indices are on the axes of each space group's standard setting. Each crystal was relaxed beforehand in r²SCAN+rVV10 in VASP. The learned potential PET-MAD ranked its faces and endings, and with D3 chose the arrangement, and but for magnetic metals and some other magnets set the film's thinning and inner displacements and each slab's far face, which DFT holds as they are. r²SCAN+rVV10 in our DFT code (PAW, 480 eV, dipole correction) relaxed up to 6 Å on each side of the interface, and the same atoms of each slab alone, for up to three pairs of endings. The values are those of the pair with the highest work of separation less the cost of its two cuts, which is the potential's less what the bare slabs gain in DFT. Band edges are those of the unstrained bulk crystals in HSE06, plus any spin–orbit shift from r²SCAN in VASP, lined up by the atoms' potentials in each slab's middle, and followed to the interface along any field there.", "check_against_measurements": {"summary": "The barriers were compared with published measurements on 249 pairs, whatever face was measured and with a pair's two barriers related by its measured gap, and were 0.45 eV off for electrons and 0.53 for holes (root mean square), with the largest misses on wide gaps. Their differences between two substrates under one metal beat predicting none, though for electrons only narrowly without the gaps of over 5 eV, but those between two metals on one substrate didn't: they were 0.44 eV off against 0.38, though 70% of those measured at 0.2 eV or more had the right sign. The works were compared with those of 62 pairs, mostly from liquid drops on ceramics or glass and then raised by 28% (the median by which the solid metals' calculated surface energies exceed their liquids' measured surface tensions), and were 0.76 J/m² too high on average, most of all on nitrides, SiC and diamond, and their differences were worse than predicting none (1.04 against 0.54 J/m²). The dipole is unchecked. Where two metals' barriers were calculated to differ by 0.65 eV or more, the measured difference was typically a third of that, so a ranking of metals is the calculation's, and may not hold in real contacts. The 25 electron barriers that were calculated at 0.6 eV or less, with 1.5 eV or more for holes, were 0.5 eV too low on average. About a fifth of the library was added after this comparison: most of its magnets, ordered alloys and semimetals, every crystal of over 24 atoms, and those with Pr, Nd or a noble gas. Eleven electron barriers with those metals, seven of them Cr's, were then 0.77 eV off, or 0.43 without Cr on BN, which was 2.2 eV too low. Three more were stopped unfinished.", "properties": {"electron barrier": {"bar": "missed, with an error in a change of substrate of 0.63 eV, against a bar of 0.40 and 1.31 for predicting no change", "least_change_taken_as_resolved": "0.65 eV"}, "hole barrier": {"bar": "missed, with an error in a change of substrate of 0.80 eV, against a bar of 0.40 and 1.71 for predicting no change", "least_change_taken_as_resolved": "0.8 eV"}}, "failed": {"a barrier's change between two metals on one substrate": "an error of 0.44 eV, against a bar of 0.40 and 0.38 for predicting no change", "work of separation": "an error in a change of 1.04 J/m², against a bar of 0.45 and 0.54 for predicting no change"}}, "known_limit": "Against measurements of liquid metals on crystals with a gap, this method's works of separation did worse than predicting no change. They are those of ideal, clean faces, and can be many times the measured ones, above all on diamond, SiC and nitrides. Our DFT code often warns that a k-mesh, which is shifted off Γ, lacks the crystal's symmetry. For 107 bulk crystals with that warning, the HSE06 gaps were within 0.1 eV of VASP's. Its effect on the slabs is untested.", "warnings": ["The 4f electrons of Pr are held in the core, as for a trivalent atom, by pslibrary's PAW files with an added f projector that was set by agreement with VASP.", "Nothing tests how far the two crystals would react in time, or whether this interface could be grown. Other faces, endings or oxygen contents can give very different values."], "substrate": {"formula": "GaAs", "space_group": "F-43m", "lattice_lengths_A": [5.65, 5.65, 5.65], "face": "(110)", "cells_in_the_ending": 1, "outer_planes_before_relaxing": "GaAs, GaAs at 2.0 Å", "on_the_relaxed_bare_face": "each element's outermost atom lies at a depth of 0.0 Å for As and 0.7 Å for Ga", "hse06_gap_eV": 1.31, "r2scan_rvv10_gap_without_spin_orbit_coupling_eV": 1.02, "spin_orbit_coupling_included": true, "bare_ionisation_energy_eV": 5.17, "bare_electron_affinity_eV": 3.86}, "film": {"formula": "PrMg", "space_group": "Pm-3m", "lattice_lengths_A": [3.909, 3.909, 3.909], "face": "(110)", "cells_in_the_ending": 1, "outer_planes_before_relaxing": "PrMg, PrMg at 2.8 Å", "on_the_relaxed_bare_face": "each element's outermost atom lies at a depth of 0.0 Å for Mg and 0.2 Å for Pr", "note": "The lattice lengths are the unstrained crystal's, and the bare levels the strained film's.", "bare_work_function_eV": 3.45}, "fit": "1 cell of PrMg(110) on 1 of GaAs(110), with [001] along [1-10], in 22.6 Å² and 34 atoms; the film is strained by +2.2% and +2.2% in the plane and −1.3% along its normal", "values": {"electron_barrier_eV": 0.55, "hole_barrier_eV": 0.76, "work_of_separation_J_per_m2": 2.1, "shortest_distance_across_A": 2.79, "interface_dipole_eV": -0.96}, "standard_errors": {}, "definitions": {"electron_barrier_eV": "The substrate's conduction edge less the Fermi level.", "hole_barrier_eV": "The Fermi level less the substrate's valence edge.", "work_of_separation_J_per_m2": "The energy to part the interface into two relaxed slabs, with the film still strained.", "shortest_distance_across_A": "The shortest distance between an atom of the substrate and one of the film.", "interface_dipole_eV": "How far joining raises the film's levels against the substrate's, from where a common vacuum level puts them."}, "search": ["the learned potential PET-MAD, with D3's dispersion, relaxed 32 placings, and has a work of separation of 2.08 J/m² for this one", "GaAs ends, before relaxing and in one cell of its face, in GaAs, GaAs at 2.0 Å", "PrMg ends, before relaxing and in one cell of its face, in PrMg, PrMg at 2.8 Å", "the potential has no spin, and was given La in place of Pr"], "other_endings": [], "bonding": "shortest distance across 2.79 Å (Mg–As, the film's atom first); contacts within 1.17 times their covalent radii and 0.7 Å of both atoms' shortest: Mg–As 4.4 per nm² at 2.79 Å, Mg–Ga 8.9 per nm² at 2.90 Å, Pr–As 8.9 per nm² at 3.06 Å, Pr–Ga 8.9 per nm² at 3.23–3.42 Å", "structure": {"cell_A": [[3.995, 0.0, 0.0], [0.0, 5.65, 0.0], [0.0, 0.0, 50.4]], "symbols": "Ga As Ga As Ga As Ga As Ga As Ga As Ga As Ga As Ga As Ga As Ga As Ga As Pr Mg Pr Mg Pr Mg Pr Mg Pr Mg", "substrate_atoms": 24, "positions_from_the_learned_potential_A": [[1.99, 2.42, 8.2], [3.99, 1.23, 7.53], [3.99, 0.01, 9.68], [1.99, 4.25, 9.78], [2.0, 2.81, 11.78], [3.99, 1.39, 11.75], [0.0, 0.0, 13.76], [2.0, 4.24, 13.76], [2.0, 2.82, 15.76], [0.0, 1.41, 15.76], [0.0, 0.0, 17.76], [2.0, 4.24, 17.76], [2.0, 2.82, 19.76], [0.0, 1.41, 19.76], [0.0, 0.0, 21.75], [2.0, 4.24, 21.75], [2.0, 2.82, 23.75], [0.0, 1.41, 23.75], [3.99, 0.0, 25.75], [1.99, 4.25, 25.73], [2.0, 2.8, 27.68], [3.99, 1.4, 27.8], [3.99, 0.13, 29.93], [2.0, 4.17, 29.7], [3.99, 2.92, 42.86], [1.99, 0.1, 42.87], [3.99, 0.11, 40.16], [2.0, 2.94, 40.19], [3.99, 2.93, 37.39], [1.99, 0.11, 37.39], [3.99, 0.1, 34.74], [2.0, 2.94, 34.45], [3.99, 2.88, 31.6], [2.0, 0.07, 32.04]], "relaxed_positions_A": [[1.99, 2.42, 8.2], [3.99, 1.23, 7.53], [3.99, 0.01, 9.68], [1.99, 4.25, 9.78], [2.0, 2.81, 11.78], [3.99, 1.39, 11.75], [0.0, 0.0, 13.76], [2.0, 4.24, 13.76], [2.0, 2.82, 15.76], [0.0, 1.41, 15.76], [0.0, 0.0, 17.76], [2.0, 4.24, 17.76], [2.0, 2.82, 19.76], [0.0, 1.41, 19.76], [0.0, 0.0, 21.75], [2.0, 4.24, 21.75], [2.0, 2.82, 23.75], [0.0, 1.41, 23.75], [3.99, -0.0, 25.76], [2.0, 4.24, 25.74], [2.0, 2.81, 27.72], [3.99, 1.39, 27.78], [3.99, 0.2, 29.94], [2.0, 4.18, 29.75], [3.99, 2.95, 42.85], [1.99, 0.13, 42.86], [3.99, 0.14, 40.16], [2.0, 2.96, 40.18], [3.99, 2.96, 37.38], [2.0, 0.14, 37.38], [3.99, 0.11, 34.74], [2.0, 2.94, 34.53], [3.99, 2.91, 31.7], [2.0, 0.12, 32.05]], "largest_force_eV_per_A": 0.017}, "run_times": ["structure search with the learned potential PET-MAD and D3 (34 atoms): 138 s on 16 vCPUs (AMD EPYC).", "r²SCAN+rVV10 potentials and edges of a bulk crystal in our DFT code (2 atoms): 9 s on 16 vCPUs (Intel Xeon).", "HSE06 band edges of a bulk crystal in our DFT code (2 atoms): 11 s on 16 vCPUs (Intel Xeon).", "r²SCAN+rVV10 relaxation of a slab in our DFT code, 2 runs (24 to 34 atoms): 37 to 129 s each on 16 vCPUs (Intel Xeon).", "r²SCAN+rVV10 single point of a slab in our DFT code, 2 runs (24 to 34 atoms): 41 to 79 s each on 16 vCPUs (Intel Xeon).", "r²SCAN+rVV10 relaxation of a slab in our DFT code (10 atoms): 49 s on 16 vCPUs (Intel Xeon).", "r²SCAN+rVV10 single point of a slab in our DFT code (10 atoms): 29 s on 16 vCPUs (Intel Xeon)."]}